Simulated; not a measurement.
{"series": "NH₂ replaced by X (6.5 per nm², or 1 for each (1×1) cell of the unreconstructed face), on AlN(10-10), with one NH₂ on each top Al and one H on each top N", "what_changes": "the halogen X", "about": "These values are gathered from the members' own records, and the series may have further members that aren't given here. A pair of members is compared in the methods that have both. The methods disagree on it if two put it in opposite orders, each by more than any stated margin, and it's otherwise too close to tell if one is within that margin. Signs are counted likewise. A percentage is null where the mean size is within the margin. Agreement between methods doesn't show that they're right.", "quantities": [{"quantity": "the mean energy of NH₂(surface) + HX(g) → X(surface) + NH₃(g), in eV", "methods_and_checks": ["r²SCAN+rVV10, on the lowest structures that a search on learned potentials and DFT's relaxations found. A mean or a change counts from the starting surface. RPBE, rev-vdW-DF2 and HSE06 are single points on the r²SCAN+rVV10 structures and lattice, and of those only rev-vdW-DF2 has dispersion. The cell keeps the untreated lattice, so a modified layer can be strained. Energies have no zero-point, thermal or spin–orbit terms, and none is a barrier. These values haven't been checked against measurements."], "members": [{"member": "F", "note": "The added atoms lie on the surface, and break none of its back bonds.", "r²SCAN+rVV10": -1.24, "RPBE": -1.34, "rev-vdW-DF2": -1.17, "HSE06": -1.26}, {"member": "Cl", "note": "The added atoms lie on the surface, and break none of its back bonds.", "r²SCAN+rVV10": -0.81, "RPBE": -0.77, "rev-vdW-DF2": -0.76, "HSE06": -0.8}, {"member": "Br", "note": "The added atoms lie on the surface, and break none of its back bonds.", "r²SCAN+rVV10": -0.62, "RPBE": -0.52, "rev-vdW-DF2": -0.57, "HSE06": -0.6}], "agreement": {"margin": 0.03, "all methods": {"on_each_member's_sign": {"agree": 3, "disagree": 0}, "on_each_pair's_order": {"agree": 3, "disagree": 0}}, "RPBE against r²SCAN+rVV10": {"on_each_member's_sign": {"agree": 3, "disagree": 0}, "on_each_pair's_order": {"agree": 3, "disagree": 0}, "mean_difference": 0.0133, "mean_absolute_difference_as_percent_of_the_mean_size": 9.0, "mean_absolute_difference_in_changes_between_members_as_percent_of_their_mean_size": 32.3}, "rev-vdW-DF2 against r²SCAN+rVV10": {"on_each_member's_sign": {"agree": 3, "disagree": 0}, "on_each_pair's_order": {"agree": 3, "disagree": 0}, "mean_difference": 0.0567, "mean_absolute_difference_as_percent_of_the_mean_size": 6.4, "mean_absolute_difference_in_changes_between_members_as_percent_of_their_mean_size": 3.2}, "HSE06 against r²SCAN+rVV10": {"on_each_member's_sign": {"agree": 3, "disagree": 0}, "on_each_pair's_order": {"agree": 3, "disagree": 0}, "mean_difference": 0.00333, "mean_absolute_difference_as_percent_of_the_mean_size": 1.9, "mean_absolute_difference_in_changes_between_members_as_percent_of_their_mean_size": 6.5}}}, {"quantity": "the rise of the vacuum level over the slab's inside, in eV", "methods_and_checks": ["r²SCAN+rVV10, on the lowest structures that a search on learned potentials and DFT's relaxations found. A mean or a change counts from the starting surface. RPBE, rev-vdW-DF2 and HSE06 are single points on the r²SCAN+rVV10 structures and lattice, and of those only rev-vdW-DF2 has dispersion. The cell keeps the untreated lattice, so a modified layer can be strained. Energies have no zero-point, thermal or spin–orbit terms, and none is a barrier. These values haven't been checked against measurements."], "members": [{"member": "F", "r²SCAN+rVV10": 2.49, "RPBE": 2.42, "rev-vdW-DF2": 2.44, "HSE06": 2.57}, {"member": "Cl", "r²SCAN+rVV10": 2.46, "RPBE": 2.37, "rev-vdW-DF2": 2.36, "HSE06": 2.49}, {"member": "Br", "r²SCAN+rVV10": 2.34, "RPBE": 2.21, "rev-vdW-DF2": 2.21, "HSE06": 2.36}], "agreement": {"margin": 0.03, "all methods": {"on_each_member's_sign": {"agree": 3, "disagree": 0}, "on_each_pair's_order": {"agree": 2, "disagree": 0, "too_close_to_tell": 1}}, "RPBE against r²SCAN+rVV10": {"on_each_member's_sign": {"agree": 3, "disagree": 0}, "on_each_pair's_order": {"agree": 2, "disagree": 0, "too_close_to_tell": 1}, "mean_difference": -0.0967, "mean_absolute_difference_as_percent_of_the_mean_size": 4.0, "mean_absolute_difference_in_changes_between_members_as_percent_of_their_mean_size": 40.0}, "rev-vdW-DF2 against r²SCAN+rVV10": {"on_each_member's_sign": {"agree": 3, "disagree": 0}, "on_each_pair's_order": {"agree": 2, "disagree": 0, "too_close_to_tell": 1}, "mean_difference": -0.0933, "mean_absolute_difference_as_percent_of_the_mean_size": 3.8, "mean_absolute_difference_in_changes_between_members_as_percent_of_their_mean_size": 53.3}, "HSE06 against r²SCAN+rVV10": {"on_each_member's_sign": {"agree": 3, "disagree": 0}, "on_each_pair's_order": {"agree": 2, "disagree": 0, "too_close_to_tell": 1}, "mean_difference": 0.0433, "mean_absolute_difference_as_percent_of_the_mean_size": 1.8, "mean_absolute_difference_in_changes_between_members_as_percent_of_their_mean_size": 40.0}}}, {"quantity": "the energy to take off AlX₃(g), in eV", "methods_and_checks": ["r²SCAN+rVV10. Each value is one local removal from the lowest structure that a search found, with ligands from within 5 Å. What stays behind was only relaxed, so a value is an upper bound, and can jump by several eV between members with the atom that was within reach and how well its hole heals. All the methods share those structures, so their agreement doesn't make such a jump a trend in etching. None has been checked against a measurement. RPBE, rev-vdW-DF2 and HSE06 are single points on the r²SCAN+rVV10 structures and lattice, and of those only rev-vdW-DF2 has dispersion. The cell keeps the untreated lattice, so a modified layer can be strained. Energies have no zero-point, thermal or spin–orbit terms, and none is a barrier."], "members": [{"member": "F", "note": "Bonds cut: 3 Al–N and 2 Al–F. It had 1 of its 3 ligands, and took 2 from other atoms.", "r²SCAN+rVV10": 7.87, "RPBE": 6.21, "rev-vdW-DF2": 7.23, "HSE06": 7.2}, {"member": "Cl", "note": "Bonds cut: 3 Al–N and 2 Al–Cl. It had 1 of its 3 ligands, and took 2 from other atoms.", "r²SCAN+rVV10": 6.47, "RPBE": 4.22, "rev-vdW-DF2": 6.0, "HSE06": 5.61}, {"member": "Br", "note": "Bonds cut: 2 Al–Br and 3 Al–N. It had 1 of its 3 ligands, and took 2 from other atoms.", "r²SCAN+rVV10": 4.64, "RPBE": 2.14, "rev-vdW-DF2": 4.18, "HSE06": 3.68}], "agreement": {"margin": 0.03, "all methods": {"on_each_member's_sign": {"agree": 3, "disagree": 0}, "on_each_pair's_order": {"agree": 3, "disagree": 0}}, "RPBE against r²SCAN+rVV10": {"on_each_member's_sign": {"agree": 3, "disagree": 0}, "on_each_pair's_order": {"agree": 3, "disagree": 0}, "mean_difference": -2.14, "mean_absolute_difference_as_percent_of_the_mean_size": 33.8, "mean_absolute_difference_in_changes_between_members_as_percent_of_their_mean_size": 26.0}, "rev-vdW-DF2 against r²SCAN+rVV10": {"on_each_member's_sign": {"agree": 3, "disagree": 0}, "on_each_pair's_order": {"agree": 3, "disagree": 0}, "mean_difference": -0.523, "mean_absolute_difference_as_percent_of_the_mean_size": 8.3, "mean_absolute_difference_in_changes_between_members_as_percent_of_their_mean_size": 5.6}, "HSE06 against r²SCAN+rVV10": {"on_each_member's_sign": {"agree": 3, "disagree": 0}, "on_each_pair's_order": {"agree": 3, "disagree": 0}, "mean_difference": -0.83, "mean_absolute_difference_as_percent_of_the_mean_size": 13.1, "mean_absolute_difference_in_changes_between_members_as_percent_of_their_mean_size": 9.0}}}]}